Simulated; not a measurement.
{"formula": "Nb2Ru5B2Sb", "space_group": "P4/mbm", "property": "orbital make-up of the electronic states", "method": {"name": "r²SCAN, with Löwdin's projections of the states", "program": "our DFT code", "known_error": "In our tests on 61 crystals, our DFT code and VASP agreed within 0.05 eV on a centre and 1 point on a share nine times in ten, but another choice of orbitals often changes a share by 10 to 60% of itself, and typically moves a centre by 0.1 eV, or by 0.3 for an early metal's d and 0.7 for a metal's p."}, "notes": ["Our DFT code projects the states on free atoms' orbitals, made orthogonal by Löwdin's method, and our own script averages over energy, so counts and shares are approximate.", "A shell's centre is the mean energy of the middle 80% of its filled states, over all its element's atoms, and its marks are the means around their 10% and 90% points. Its count includes its share of the bonds, so a formally empty shell has one too.", "Energies are from the Fermi level, and states are counted down to −12 eV, or −17 for Nb 4d, B 2p, Sb 5s and Sb 5p. A shell may have gaps between its marks, so its centre is a mean and needn't be a level. Weight in a distant band can pull a mark far out, and the centre too.", "Densities of states are of both spins, and are converged to about 5%, except beside narrow peaks and in dips. Those at the Fermi level are averaged over about 0.1 eV, so beside a steep edge they take in its tail.", "The rest of the states lies in shells that aren't named, such as most elements' outer s, or in no orbital, as between the atoms. Most metals' empty p shells aren't projected on, so their neighbours' counts and shares take in part of that weight.", "These states are calculated without spin–orbit coupling, which would split Sb 5p."], "structure": {"cell": {"a": 9.452, "c": 2.986}, "sites": [["Nb", "4g", 0.1756, 0.6756, 0], ["Ru", "2c", 0, 0.5, 0.5], ["Ru", "8j", 0.0703, 0.2199, 0.5], ["B", "4g", 0.3788, 0.8788, 0], ["Sb", "2a", 0, 0, 0]], "relaxed_in": "r²SCAN", "starting_structure": "a guess, made by putting other elements into another crystal's structure, and relaxing or resizing it with learned potentials"}, "values": {"filled_shells": {"Nb 4d": {"electrons_per_atom": 3.9, "centre_eV": -2.95, "lower_mark_eV": -5.8, "upper_mark_eV": -0.7}, "Ru 4d": {"electrons_per_atom": 7.3, "centre_eV": -3.28, "lower_mark_eV": -6.1, "upper_mark_eV": -1.2}, "B 2p": {"electrons_per_atom": 2.4, "centre_eV": -4.73, "lower_mark_eV": -6.7, "upper_mark_eV": -1.9}, "Sb 5s": {"electrons_per_atom": 1.3, "centre_eV": -11.58, "lower_mark_eV": -13.2, "upper_mark_eV": -7.1}, "Sb 5p": {"electrons_per_atom": 3.1, "centre_eV": -5.45, "lower_mark_eV": -8.2, "upper_mark_eV": -2.5}}, "states_at_the_fermi_level_per_eV_per_atom": 0.19, "mean_states_per_eV_per_atom_in_ranges_from_the_fermi_level": {"−1.5 to 0 eV": 0.52, "−0.3 to 0 eV": 0.23, "0 to 0.3 eV": 0.17, "0 to 1.5 eV": 0.74}, "shares_at_the_fermi_level_percent": {"Ru 4d": 46, "Nb 4d": 42, "B 2p": 5, "Sb 5p": 1, "the rest": 6}, "states_at_the_fermi_level_per_eV_per_atom_of_its_element": {"Nb 4d": 0.41, "Ru 4d": 0.18, "B 2p": 0.045, "Sb 5s": 0.007, "Sb 5p": 0.024}}, "ground_state": {"method": "r²SCAN", "program": "our DFT code", "energy_above_hull_meV_per_atom": 0, "magnetic_order": "none"}, "notes_on_the_results": {"notes": ["Within 1.5 eV of the Fermi level the density of states, per eV and atom and averaged over about 0.1 eV, is highest (1.38) at +0.85 eV. Within 1.5 eV of the Fermi level it is lowest (0.14) at +0.25 eV."]}, "run_times": {"this_property": ["Our DFT code, r²SCAN single point with density of states (20 atoms, 192 k-points, 1,078-point k-mesh for the density of states): 55 s on 16 vCPUs (Intel Xeon)."]}}